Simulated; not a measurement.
{"formula": "Zn3Ga2Cr12S24", "space_group": "I-4m2", "property": "Bader charges", "method": {"name": "r²SCAN, with Bader's analysis of the density", "program": "our DFT code", "known_error": "In our tests on over 100 crystals, our DFT code's and VASP's mean charges of an element differed by 0.01 e in the median, and by about 0.3 e at most, in perchlorates, where our DFT code's match a calculation with all the electrons."}, "notes": ["Sites are numbered by element in the order of the structure's list, and are given only where an element's atoms differ by 0.05 e or more.", "A Bader charge is not an oxidation state: in a salt it's usually smaller, and in an alloy it also counts how the atoms share the space.", "Our own script averages the atoms' charges, and gives any maximum of the density on a bond between two like atoms of a non-metal or metalloid to those atoms.", "The remaining notes are on the crystal's structure and ground state.", "r²SCAN can choose the wrong magnetic order, or give one to a crystal that really has none."], "caution": "The crystal's structure or ground state is in some doubt; see the notes after the results.", "structure": {"cell": {"a": 7.064, "c": 29.914}, "sites": [["Zn", "2a", 0, 0, 0], ["Zn", "4f", 0, 0.5, 0.0826], ["Ga", "4e", 0, 0, 0.3305], ["Cr", "8i", 0.2376, 0, 0.7932], ["Cr", "8i", 0.2478, 0, 0.126], ["Cr", "8i", 0.2503, 0, 0.4579], ["S", "8i", 0.2302, 0, 0.5381], ["S", "8i", 0.2302, 0, 0.8728], ["S", "8i", 0.2313, 0, 0.2046], ["S", "8i", 0.2645, 0, 0.3766], ["S", "8i", 0.268, 0, 0.7117], ["S", "8i", 0.2698, 0, 0.0446]], "relaxed_in": "r²SCAN", "starting_structure": "a guess, made by putting other elements into another crystal's structure, and relaxing or resizing it with learned potentials"}, "values": {"mean_charges_e": {"Zn": 0.98, "Ga": 1.34, "Cr": 1.42, "S": -0.94}, "charges_of_unlike_sites_e": {"S1": -0.95, "S2": -0.95, "S3": -0.84, "S4": -0.98, "S5": -0.97, "S6": -0.98}, "mean_basin_volumes_Å3": {"Zn": 13.3, "Ga": 13.0, "Cr": 9.6, "S": 23.6}}, "ground_state": {"method": "r²SCAN", "program": "our DFT code", "energy_above_hull_meV_per_atom": 0, "magnetic_order": "ferrimagnetic", "kind_of_order_is_decided_in_this_method": false}, "notes_on_the_results": {"notes": ["The remaining notes are on the crystal's structure and ground state.", "The magnetic order is undecided, since the lowest states are too close to rank with confidence.", "The gap depends on the order: in r²SCAN and on the same k-points, another state, with opposed spins and no net moment, has a gap that is 0.44 eV wider.", "Without a U, the gap in r²SCAN of a compound with moments on an open d shell can be several times too narrow."]}, "run_times": {"this_property": ["Our DFT code, r²SCAN single point with Bader charges (41 atoms, 64 k-points, spin-polarised): 1.7 min on 16 vCPUs (AMD EPYC)."]}}